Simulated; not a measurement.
{"material": "Cmcm TaB(001) on Fm-3m ZrO₂(111)", "family": "metals on semiconductors and insulators", "design": {"substrate": "ZrO2 Fm-3m", "film": "TaB", "fit": 1}, "method": "One abrupt interface between two stoichiometric slabs in vacuum, at 0 K, with the film strained to the substrate. Indices are on the axes of each space group's standard setting. Each crystal was relaxed beforehand in r²SCAN+rVV10 in VASP. The learned potential PET-MAD ranked its faces and endings, and with D3 chose the arrangement, and but for magnetic metals and some other magnets set the film's thinning and inner displacements and each slab's far face, which DFT holds as they are. r²SCAN+rVV10 in our DFT code (PAW, 480 eV, dipole correction) relaxed up to 6 Å on each side of the interface, and the same atoms of each slab alone, for up to three pairs of endings. The values are those of the pair with the highest work of separation less the cost of its two cuts, which is the potential's less what the bare slabs gain in DFT. Band edges are those of the unstrained bulk crystals in HSE06, plus any spin–orbit shift from r²SCAN in VASP, lined up by the atoms' potentials in each slab's middle, and followed to the interface along any field there.", "check_against_measurements": {"summary": "The barriers were compared with published measurements on 249 pairs, whatever face was measured and with a pair's two barriers related by its measured gap, and were 0.45 eV off for electrons and 0.53 for holes (root mean square), with the largest misses on wide gaps. Their differences between two substrates under one metal beat predicting none, though for electrons only narrowly without the gaps of over 5 eV, but those between two metals on one substrate didn't: they were 0.44 eV off against 0.38, though 70% of those measured at 0.2 eV or more had the right sign. The works were compared with those of 62 pairs, mostly from liquid drops on ceramics or glass and then raised by 28% (the median by which the solid metals' calculated surface energies exceed their liquids' measured surface tensions), and were 0.76 J/m² too high on average, most of all on nitrides, SiC and diamond, and their differences were worse than predicting none (1.04 against 0.54 J/m²). The dipole is unchecked. Where two metals' barriers were calculated to differ by 0.65 eV or more, the measured difference was typically a third of that, so a ranking of metals is the calculation's, and may not hold in real contacts. The 25 electron barriers that were calculated at 0.6 eV or less, with 1.5 eV or more for holes, were 0.5 eV too low on average. About a fifth of the library was added after this comparison: most of its magnets, ordered alloys and semimetals, every crystal of over 24 atoms, and those with Pr, Nd or a noble gas. Eleven electron barriers with those metals, seven of them Cr's, were then 0.77 eV off, or 0.43 without Cr on BN, which was 2.2 eV too low. Three more were stopped unfinished.", "properties": {"electron barrier": {"bar": "missed, with an error in a change of substrate of 0.63 eV, against a bar of 0.40 and 1.31 for predicting no change", "least_change_taken_as_resolved": "0.65 eV"}, "hole barrier": {"bar": "missed, with an error in a change of substrate of 0.80 eV, against a bar of 0.40 and 1.71 for predicting no change", "least_change_taken_as_resolved": "0.8 eV"}}, "failed": {"a barrier's change between two metals on one substrate": "an error of 0.44 eV, against a bar of 0.40 and 0.38 for predicting no change", "work of separation": "an error in a change of 1.04 J/m², against a bar of 0.45 and 0.54 for predicting no change"}}, "known_limit": "Against measurements of liquid metals on crystals with a gap, this method's works of separation did worse than predicting no change. They are those of ideal, clean faces, and can be many times the measured ones, above all on diamond, SiC and nitrides. Our DFT code often warns that a k-mesh, which is shifted off Γ, lacks the crystal's symmetry. For 107 bulk crystals with that warning, the HSE06 gaps were within 0.1 eV of VASP's. Its effect on the slabs is untested.", "warnings": ["Nothing tests how far the two crystals would react in time, or whether this interface could be grown. Other faces, endings or oxygen contents can give very different values."], "substrate": {"formula": "ZrO2", "space_group": "Fm-3m", "lattice_lengths_A": [5.081, 5.081, 5.081], "face": "(111)", "cells_in_the_ending": 1, "outer_planes_before_relaxing": "O, Zr at 0.7 Å, O at 1.5 Å, O at 2.9 Å", "on_the_relaxed_bare_face": "each element's outermost atom lies at a depth of 0.0 Å for O and 0.8 Å for Zr", "hse06_gap_eV": 5.0, "r2scan_rvv10_gap_without_spin_orbit_coupling_eV": 3.89, "spin_orbit_coupling_included": true, "bare_ionisation_energy_eV": 7.88, "bare_electron_affinity_eV": 2.88}, "film": {"formula": "TaB", "space_group": "Cmcm", "lattice_lengths_A": [3.273, 8.664, 3.15], "face": "(001)", "cells_in_the_ending": 1, "outer_planes_before_relaxing": "TaB, TaB at 1.6 Å", "on_the_relaxed_bare_face": "each element's outermost atom lies at a depth of 0.0 Å for Ta and 0.0 Å for B", "note": "The lattice lengths are the unstrained crystal's, and the bare levels the strained film's.", "bare_work_function_eV": 3.84}, "fit": "4 cells of TaB(001) on 5 of ZrO₂(111), with [100] along [1-21], in 55.9 Å² and 169 atoms; the film is strained by +3.7% and −4.9% in the plane and +0.4% along its normal", "values": {"electron_barrier_eV": 0.9, "hole_barrier_eV": 4.1, "work_of_separation_J_per_m2": 1.73, "shortest_distance_across_A": 2.03, "interface_dipole_eV": 0.06}, "standard_errors": {}, "definitions": {"electron_barrier_eV": "The substrate's conduction edge less the Fermi level.", "hole_barrier_eV": "The Fermi level less the substrate's valence edge.", "work_of_separation_J_per_m2": "The energy to part the interface into two relaxed slabs, with the film still strained.", "shortest_distance_across_A": "The shortest distance between an atom of the substrate and one of the film.", "interface_dipole_eV": "How far joining raises the film's levels against the substrate's, from where a common vacuum level puts them."}, "search": ["the learned potential PET-MAD, with D3's dispersion, relaxed 32 placings, and has a work of separation of 2.15 J/m² for this one", "ZrO₂ ends, before relaxing and in one cell of its face, in O, Zr at 0.7 Å, O at 1.5 Å, O at 2.9 Å", "TaB ends, before relaxing and in one cell of its face, in TaB, TaB at 1.6 Å"], "other_endings": [], "bonding": "shortest distance across 2.03 Å (Ta–O, the film's atom first); contacts within 1.17 times their covalent radii and 0.7 Å of both atoms' shortest: Ta–O 7.2 per nm² at 2.03–2.19 Å, B–Zr 1.8 per nm² at 2.47 Å", "structure": {"cell_A": [[0.0, 6.223, 0.0], [-8.982, -3.111, 0.0], [0.0, 0.0, 46.08]], "symbols": "O Zr O O Zr O O Zr O O Zr O O Zr O O Zr O O Zr O O Zr O O Zr O O Zr O O Zr O O Zr O O Zr O O Zr O O Zr O O Zr O O Zr O O Zr O O Zr O O Zr O O Zr O O Zr O O Zr O O Zr O O Zr O O Zr O O Zr O O Zr O O Zr O O Zr O O Zr O O Zr O O Zr O O Zr O O Zr O Ta B Ta B Ta B Ta B Ta B Ta B Ta B Ta B Ta B Ta B Ta B Ta B Ta B Ta B Ta B Ta B Ta B Ta B Ta B Ta B Ta B Ta B Ta B Ta B Ta B Ta B Ta B Ta B Ta B Ta B Ta B Ta B", "substrate_atoms": 105, "positions_from_the_learned_potential_A": [[-7.18, 2.07, 6.78], [-7.19, -0.01, 7.58], [-5.39, 1.04, 8.32], [-7.18, -0.0, 9.72], [-5.39, 1.03, 10.47], [-7.18, 2.07, 11.2], [-5.39, 1.04, 12.67], [-7.19, 2.07, 13.4], [-7.19, 0.0, 14.13], [-7.19, 2.07, 15.6], [-7.19, 0.0, 16.33], [-5.39, 1.04, 17.07], [-7.19, 0.0, 18.53], [-5.39, 1.04, 19.27], [-7.19, 2.07, 20.0], [-5.43, 1.04, 21.44], [-7.22, 2.08, 22.12], [-7.2, 0.04, 22.9], [-7.25, 1.93, 24.64], [-7.03, -0.09, 25.02], [-5.5, 0.57, 26.31], [-3.59, 2.07, 6.78], [-3.59, -0.01, 7.58], [-1.79, 1.04, 8.32], [-3.59, -0.0, 9.72], [-1.8, 1.03, 10.47], [-3.59, 2.07, 11.2], [-1.8, 1.04, 12.67], [-3.59, 2.07, 13.4], [-3.59, 0.0, 14.13], [-3.59, 2.07, 15.6], [-3.59, 0.0, 16.33], [-1.8, 1.04, 17.07], [-3.59, 0.0, 18.53], [-1.8, 1.04, 19.27], [-3.59, 2.07, 20.0], [-1.73, 1.05, 21.51], [-3.58, 1.99, 22.12], [-3.62, 0.03, 22.78], [-3.63, 1.87, 24.75], [-3.45, 0.08, 25.92], [-1.58, 1.24, 26.2], [-5.39, -1.04, 6.78], [-5.39, 3.1, 7.58], [-3.59, 4.15, 8.32], [-5.39, 3.11, 9.72], [-3.6, 4.15, 10.47], [-5.39, -1.04, 11.2], [-3.59, 4.15, 12.67], [-5.39, -1.04, 13.4], [-5.39, 3.11, 14.13], [-5.39, -1.04, 15.6], [-5.39, 3.11, 16.33], [-3.59, 4.15, 17.07], [-5.39, 3.11, 18.53], [-3.59, 4.15, 19.27], [-5.39, -1.04, 20.0], [-3.56, 4.11, 21.52], [-5.34, -0.99, 22.13], [-5.37, 2.98, 22.95], [-5.5, -1.12, 24.26], [-5.27, 3.15, 24.97], [-3.64, 4.24, 25.72], [-8.98, -1.04, 6.78], [-0.0, 6.21, 7.58], [-7.18, -2.08, 8.32], [-8.98, 3.11, 9.72], [-7.19, -2.08, 10.47], [-8.98, -1.04, 11.2], [-7.19, -2.07, 12.67], [0.0, 2.07, 13.4], [-0.0, 0.0, 14.13], [0.0, 2.07, 15.6], [-0.0, 0.0, 16.33], [-7.19, -2.07, 17.07], [-0.0, 0.0, 18.53], [-7.19, -2.07, 19.27], [0.0, 2.07, 20.0], [-7.18, -2.08, 21.48], [-8.94, -1.02, 22.13], [-8.85, -3.0, 23.07], [-8.84, -0.96, 24.73], [-0.02, 0.02, 25.16], [-6.7, 3.87, 26.22], [-1.79, 5.19, 6.78], [-1.8, 3.1, 7.58], [-8.98, 1.04, 8.32], [-1.8, 3.11, 9.72], [-0.0, 4.15, 10.47], [-1.8, 5.18, 11.2], [-0.0, 4.15, 12.67], [-1.8, 5.19, 13.4], [-1.8, 3.11, 14.13], [-1.8, 5.19, 15.6], [-1.8, 3.11, 16.33], [-0.0, 4.15, 17.07], [-1.8, 3.11, 18.53], [0.0, 4.15, 19.27], [-1.8, 5.19, 20.0], [-0.05, 4.18, 21.54], [-1.88, 5.22, 22.24], [-1.83, 3.07, 23.12], [-1.78, 5.42, 24.39], [-1.9, 3.2, 25.19], [-0.74, 4.55, 26.39], [-4.15, -1.34, 39.3], [-7.0, -1.34, 39.25], [-6.09, 3.33, 37.81], [-3.46, 3.33, 37.72], [-4.23, -1.34, 36.17], [-6.89, -1.34, 36.17], [-6.1, 3.32, 34.6], [-3.43, 3.33, 34.6], [-4.22, -1.34, 33.01], [-6.9, -1.34, 33.03], [-6.09, 3.34, 31.43], [-3.44, 3.32, 31.43], [-4.23, -1.38, 29.77], [-6.86, -1.31, 29.9], [-6.35, 3.4, 28.16], [-3.24, 3.28, 28.4], [-8.64, -2.9, 39.3], [-2.51, 0.21, 39.25], [-1.59, 4.88, 37.81], [-7.95, 1.77, 37.72], [-8.72, -2.89, 36.17], [-2.4, 0.21, 36.17], [-1.61, 4.88, 34.6], [-7.92, 1.78, 34.6], [-8.71, -2.89, 33.02], [-2.41, 0.21, 33.02], [-1.62, 4.88, 31.44], [-7.91, 1.78, 31.46], [-8.72, -2.88, 29.83], [-2.37, 0.18, 29.85], [-1.54, 4.78, 28.24], [-7.81, 1.77, 28.45], [-4.15, 1.77, 39.3], [-7.0, 1.77, 39.25], [-6.09, 0.21, 37.81], [-3.46, 0.22, 37.72], [-4.23, 1.77, 36.17], [-6.89, 1.77, 36.17], [-6.1, 0.21, 34.6], [-3.43, 0.22, 34.6], [-4.22, 1.77, 33.01], [-6.9, 1.78, 33.03], [-6.09, 0.22, 31.44], [-3.44, 0.21, 31.42], [-4.23, 1.77, 29.79], [-6.86, 1.79, 29.92], [-6.11, 0.29, 28.27], [-3.31, 0.13, 28.35], [-8.64, 0.21, 39.3], [-2.51, 3.32, 39.25], [-1.59, 1.77, 37.81], [-7.95, -1.34, 37.72], [-8.72, 0.22, 36.17], [-2.4, 3.33, 36.17], [-1.61, 1.77, 34.6], [-7.92, -1.33, 34.6], [-8.71, 0.22, 33.02], [-2.41, 3.32, 33.02], [-1.61, 1.76, 31.44], [-7.91, -1.34, 31.46], [-8.72, 0.23, 29.87], [-2.34, 3.3, 29.9], [-1.65, 1.71, 28.24], [-7.87, -1.23, 28.46]], "relaxed_positions_A": [[-7.18, 2.07, 6.78], [-7.19, -0.01, 7.58], [-5.39, 1.04, 8.32], [-7.18, -0.0, 9.72], [-5.39, 1.03, 10.47], [-7.18, 2.07, 11.2], [-5.39, 1.04, 12.67], [-7.19, 2.07, 13.4], [-7.19, 0.0, 14.13], [-7.19, 2.07, 15.6], [-7.19, 0.0, 16.33], [-5.39, 1.04, 17.07], [-7.19, 0.0, 18.53], [-5.39, 1.04, 19.27], [-7.19, 2.07, 20.0], [-5.45, 1.13, 21.46], [-7.24, 2.05, 22.19], [-7.15, -0.09, 22.87], [-7.48, 1.79, 24.47], [-7.01, -0.14, 25.13], [-5.48, 1.09, 26.12], [-3.59, 2.07, 6.78], [-3.59, -0.01, 7.58], [-1.79, 1.04, 8.32], [-3.59, -0.0, 9.72], [-1.8, 1.03, 10.47], [-3.59, 2.07, 11.2], [-1.8, 1.04, 12.67], [-3.59, 2.07, 13.4], [-3.59, 0.0, 14.13], [-3.59, 2.07, 15.6], [-3.59, 0.0, 16.33], [-1.8, 1.04, 17.07], [-3.59, 0.0, 18.53], [-1.8, 1.04, 19.27], [-3.59, 2.07, 20.0], [-1.73, 1.11, 21.49], [-3.56, 2.01, 22.19], [-3.63, -0.03, 22.55], [-3.57, 1.83, 24.42], [-3.56, 0.04, 25.7], [-1.67, 1.29, 26.11], [-5.39, -1.04, 6.78], [-5.39, 3.1, 7.58], [-3.59, 4.15, 8.32], [-5.39, 3.11, 9.72], [-3.6, 4.15, 10.47], [-5.39, -1.04, 11.2], [-3.59, 4.15, 12.67], [-5.39, -1.04, 13.4], [-5.39, 3.11, 14.13], [-5.39, -1.04, 15.6], [-5.39, 3.11, 16.33], [-3.59, 4.15, 17.07], [-5.39, 3.11, 18.53], [-3.59, 4.15, 19.27], [-5.39, -1.04, 20.0], [-3.58, 4.03, 21.47], [-5.37, -1.01, 22.17], [-5.45, 3.12, 23.03], [-5.29, -0.88, 24.4], [-5.2, 3.06, 25.02], [-3.58, 4.13, 25.62], [-8.98, -1.04, 6.78], [-0.0, 6.21, 7.58], [-7.18, -2.08, 8.32], [-8.98, 3.11, 9.72], [-7.19, -2.08, 10.47], [-8.98, -1.04, 11.2], [-7.19, -2.07, 12.67], [0.0, 2.07, 13.4], [0.0, 0.0, 14.13], [0.0, 2.07, 15.6], [0.0, 0.0, 16.33], [-7.19, -2.07, 17.07], [0.0, 0.0, 18.53], [-7.19, -2.07, 19.27], [0.0, 2.07, 20.0], [-7.19, -2.13, 21.42], [-8.93, -1.03, 22.18], [-8.9, -2.99, 23.0], [-8.86, -0.95, 24.62], [-0.02, 0.02, 25.11], [-6.87, 3.84, 25.92], [-1.79, 5.19, 6.78], [-1.8, 3.1, 7.58], [-8.98, 1.04, 8.32], [-1.8, 3.11, 9.72], [-0.0, 4.15, 10.47], [-1.8, 5.18, 11.2], [0.0, 4.15, 12.67], [-1.8, 5.19, 13.4], [-1.8, 3.11, 14.13], [-1.8, 5.19, 15.6], [-1.8, 3.11, 16.33], [0.0, 4.15, 17.07], [-1.8, 3.11, 18.53], [0.0, 4.15, 19.27], [-1.8, 5.19, 20.0], [-0.0, 4.18, 21.5], [-1.86, 5.22, 22.24], [-1.76, 3.16, 23.06], [-1.88, 5.58, 24.29], [-1.83, 3.16, 25.14], [-0.84, 4.64, 26.25], [-4.21, -1.21, 39.14], [-7.06, -1.21, 39.09], [-6.14, 3.46, 37.65], [-3.51, 3.46, 37.56], [-4.28, -1.21, 36.01], [-6.95, -1.21, 36.01], [-6.16, 3.46, 34.44], [-3.49, 3.47, 34.44], [-4.27, -1.21, 32.84], [-6.96, -1.2, 32.85], [-6.16, 3.48, 31.26], [-3.5, 3.45, 31.27], [-4.3, -1.26, 29.59], [-6.93, -1.16, 29.69], [-6.46, 3.53, 27.98], [-3.34, 3.4, 28.21], [-8.7, -2.76, 39.14], [-2.57, 0.35, 39.09], [-1.65, 5.01, 37.65], [-8.01, 1.9, 37.56], [-8.77, -2.76, 36.01], [-2.46, 0.35, 36.01], [-1.67, 5.01, 34.44], [-7.98, 1.91, 34.44], [-8.76, -2.76, 32.84], [-2.48, 0.34, 32.85], [-1.68, 5.01, 31.27], [-7.97, 1.92, 31.28], [-8.78, -2.73, 29.64], [-2.46, 0.3, 29.68], [-1.62, 4.9, 28.11], [-7.94, 1.91, 28.24], [-4.21, 1.9, 39.14], [-7.06, 1.9, 39.09], [-6.14, 0.35, 37.65], [-3.51, 0.35, 37.56], [-4.28, 1.91, 36.01], [-6.95, 1.9, 36.01], [-6.16, 0.35, 34.44], [-3.49, 0.36, 34.44], [-4.27, 1.9, 32.84], [-6.95, 1.91, 32.85], [-6.16, 0.36, 31.26], [-3.51, 0.33, 31.24], [-4.29, 1.91, 29.63], [-6.94, 1.94, 29.72], [-6.16, 0.48, 28.11], [-3.42, 0.24, 28.16], [-8.7, 0.35, 39.14], [-2.57, 3.46, 39.09], [-1.65, 1.9, 37.65], [-8.01, -1.21, 37.56], [-8.77, 0.35, 36.01], [-2.46, 3.46, 36.01], [-1.67, 1.9, 34.44], [-7.98, -1.2, 34.44], [-8.76, 0.35, 32.85], [-2.47, 3.46, 32.86], [-1.68, 1.89, 31.28], [-7.97, -1.2, 31.28], [-8.78, 0.37, 29.7], [-2.42, 3.43, 29.74], [-1.74, 1.83, 28.11], [-7.95, -1.05, 28.2]], "largest_force_eV_per_A": 0.058}, "run_times": ["structure search with the learned potential PET-MAD and D3 (169 atoms): 600 s on 16 vCPUs (AMD EPYC).", "r²SCAN+rVV10 potentials and edges of a bulk crystal in our DFT code (3 atoms): 3 s on 16 vCPUs (AMD EPYC).", "HSE06 band edges of a bulk crystal in our DFT code (3 atoms): 7 s on 16 vCPUs (Intel Xeon).", "r²SCAN+rVV10 relaxation of a slab in our DFT code, 3 runs (64 to 169 atoms): 69 to 1,168 s each on 16 vCPUs (AMD EPYC, Intel Xeon).", "r²SCAN+rVV10 single point of a slab in our DFT code, 3 runs (64 to 169 atoms): 45 to 843 s each on 16 vCPUs (AMD EPYC, Intel Xeon)."]}